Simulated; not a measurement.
{"property": "cleavage", "host": "HfS2", "host_structure": "1T", "plane": "(0 0 0 1)", "series": ["The cleavage of 1T-HfS2", "The cleavage of 1T crystals on (0 0 0 1)"], "definition": "The work of separation is the energy to part the crystal at a cut, per unit area, and so is the sum of the two new faces' energies. The rigid one moves the two sides apart with no atom relaxed, and the traction is its slope with the opening. The cut is the one with the lowest relaxed work that was found in the plane's own cell, and the lowest work also counts any wider cell that was searched. Griffith's toughness is the stress intensity at which a sharp mode-I crack on this plane releases the lowest work, by anisotropic elasticity in plane strain. It is given as a range over the directions of the crack's front. It leaves out lattice trapping and plastic flow, so a ductile metal's real toughness is far higher. The z axis is the plane's normal, so a slab's upper face is (0 0 0 1).", "method": "r²SCAN+rVV10 in VASP 6.6.1 (a patched build), on 9 atoms that are 17.6 Å thick, in a cell of 3.63 × 3.63 Å at 60°, with about 12.5 Å of vacuum once they're apart. The learned potential PET-MAD ranked 2 cuts of the plane's own cell, and searched the lowest for other forms, in 36 relaxations from shakes and bursts of heat. It searched 1 doubled cell and the 2×2 one likewise, for reconstructions and stepped cuts, in 2290 more. r²SCAN+rVV10 then relaxed the starts that are listed, and every value and structure here is DFT's. No atom was added or removed, and a reconstruction of a longer period would be missed. Proposed forms in which a layer peels off were left out, since in a metastable crystal they begin another phase. So were clean faces on which the search's heat or hard shakes had put an atom on another element's site, or sunk one metal below another, which takes diffusion. The slab's middle, with 3 of its atoms, was held as in the crystal. The rest was relaxed on 48 k-points, and the energy is on 100 k-points, with Gaussian smearing of 0.1 eV and, where its faces differ, a dipole correction. A relaxation had that only if the slab has a gap and its two vacuum levels differ by over 1 eV. The closed cell has the same points in the plane, and its cut was opened by lengthening its third vector, with fewer points along that as it opens. All values are from plane waves to 600 eV and the PAW datasets Hf_sv_GW and S_h. Stresses were corrected for the basis's Pulay stress. The clean cells were run without spin. rev-vdW-DF2 and optB88-vdW repeated the key energies, and the traction at r²SCAN+rVV10's peak, as single points on its structures, strained to their own lattices. The other functionals had the starting moments of r²SCAN+rVV10's magnetic states, and tried no others. Bader's charges are from critic2. Neighbours are listed out to 3.10 Å, or to 1.22 times the nearest one's distance if that is more, and gaps are those on the k-mesh. There is no spin–orbit coupling, zero-point motion or temperature.", "known_errors": "On the cases calculated so far, the main method missed its check against published measurements, most of them taken from abstracts or at second hand: Griffith's toughness was off by 31% (0.18 MPa√m) at the median of 37 measured planes of brittle crystals, and too low in 25, and the order was right in 92% of the pairs whose measurements differ by over 30%. The plane of lowest toughness was one that is seen to cleave most readily in 36 of 47 crystals. In a sample of planes, a finer k-mesh or a thicker slab moved the work by under 1%, but by 3% where a face reconstructs deeply. Single points in a second code, our DFT code, on the same structures gave most works within 2%, and all within about 4%. With dispersion a slab still attracts its images: twice the vacuum raised such functionals' works by up to 0.013 J/m², which is 3% of a layered crystal's. A harder search of the wider cells was then added wherever a wider form competes, except in metallic elements, but such a plane may have a still lower one. The traction is that of the cut of the lowest rigid work, and on the learned potential another cut's peak is over 10% lower in 4% of planes. ", "rigid_work_of_separation_J_per_m2": {"r2SCAN+rVV10": 0.314}, "relaxed_work_of_separation_J_per_m2": {"r2SCAN+rVV10": 0.314}, "agreement_on_the_lowest_work": "The methods span 0.051 J/m², or 15% of their mean size.", "peak_traction_GPa": {"r2SCAN+rVV10": 1.52, "rev-vdW-DF2": 1.6, "optB88-vdW": 1.66}, "agreement_on_the_traction": "The methods span 0.14 GPa, or 9% of their mean size.", "opening_at_the_peak_r2SCAN+rVV10_ang": 0.6, "Griffith_toughness_r2SCAN+rVV10_MPa_sqrt_m": [0.105, 0.105], "stiffness_along_the_normal_r2SCAN+rVV10_GPa": 38, "cut": {"bonds_broken_in_the_cell": "none", "outermost_atoms": "1 S on both faces", "gap_between_its_atomic_planes_ang": 3.0}, "perfect_crystal_r2SCAN+rVV10": {"space_group": "P-3m1 (164)", "conventional_cell_to_which_the_indices_refer": {"a_ang": 3.628, "c_ang": 5.874, "gamma": 120.0}, "gap_eV": 1.32, "atoms": [{"element": "S", "neighbours_ang": "3 Hf at 2.540", "bader_charge_e": -1.09}, {"element": "Hf", "neighbours_ang": "6 S at 2.540", "bader_charge_e": 2.18}]}, "rigid_opening_r2SCAN+rVV10": {"columns": ["opening_ang", "energy_J_per_m2", "traction_GPa", "gap_eV"], "rows": ["0 | 0.0 | 0.0 | 1.32", "0.15 | 0.006 | 0.79 | 1.36", "0.3 | 0.022 | 1.24 | 1.4", "0.45 | 0.042 | 1.45 | 1.42", "0.6 | 0.064 | 1.52 | 1.45", "0.65 | 0.072 | 1.51 | 1.46", "0.8 | 0.094 | 1.48 | 1.48", "1.05 | 0.129 | 1.3 | 1.5", "1.4 | 0.169 | 1.02 | 1.51", "1.9 | 0.211 | 0.68 | 1.52", "2.6 | 0.247 | 0.39 | 1.53", "3.6 | 0.274 | 0.2 | 1.53", "apart | 0.314 | – | 1.52"]}, "starts_on_the_coarser_mesh_r2SCAN+rVV10": [{"start": "the rigid cut", "work_J_per_m2": 0.31, "ended": "as the one given"}, {"start": "a shake of the best", "work_J_per_m2": 0.31}, {"start": "the potential's lowest", "cells": 2, "work_J_per_m2": 0.31}], "relaxed_slab_r2SCAN+rVV10": {"slab_gap_eV": 1.52, "ionisation_energy_of_the_highest_filled_level_which_may_be_a_surface_state_eV": 6.7, "outermost_atoms_of_either_face": [{"element": "S", "depth_ang": 0.0, "moved_outwards_ang": 0.0, "moved_sideways_ang": 0.0, "neighbours_ang": "3 Hf at 2.540", "bader_charge_e": -1.09}, {"element": "Hf", "depth_ang": 1.44, "moved_outwards_ang": 0.0, "moved_sideways_ang": 0.0, "neighbours_ang": "6 S at 2.540", "bader_charge_e": 2.18}], "structure": {"cell_ang": [[3.628, 0.0, 0.0], [1.814, 3.142, 0.0], [0.0, 0.0, 27.1]], "atoms_ang": ["S -1.814 1.047 6.250", "Hf 0.000 0.000 7.687", "S -1.814 -1.047 9.124", "S -1.814 1.047 12.124", "Hf 0.000 0.000 13.560", "S -1.814 -1.047 14.997", "S -1.814 1.047 17.997", "Hf 0.000 0.000 19.434", "S -1.814 -1.047 20.871"]}}, "run_times": ["r²SCAN+rVV10 relaxation of the crystal, in VASP (3 atoms): 694 s on 16 vCPUs (Intel Xeon).", "a search of cuts and their faces on the learned potential PET-MAD (9 atoms): 48 s on 16 vCPUs (Intel Xeon).", "r²SCAN+rVV10 relaxation of a slab, in VASP, 3 runs (9 to 18 atoms): 75 to 662 s each on 16 vCPUs (AMD EPYC).", "r²SCAN+rVV10 relaxation of a slab, from a shake, in VASP (9 atoms): 408 s on 16 vCPUs (AMD EPYC).", "r²SCAN+rVV10 single point of the closed cell, in VASP (9 atoms): 94 s on 16 vCPUs (Intel Xeon).", "r²SCAN+rVV10 single point of a slab, in VASP, 2 runs (9 atoms): 101 to 236 s each on 16 vCPUs (AMD EPYC).", "r²SCAN+rVV10 single point of a partly opened cut, in VASP, 11 runs (9 atoms): 95 to 133 s each on 16 vCPUs (AMD EPYC, Intel Xeon).", "rev-vdW-DF2 relaxation of the crystal, in VASP (3 atoms): 163 s on 16 vCPUs (AMD EPYC).", "rev-vdW-DF2 single point of the closed cell, in VASP (9 atoms): 54 s on 16 vCPUs (AMD EPYC).", "rev-vdW-DF2 single point of a slab, in VASP, 2 runs (9 atoms): 94 to 110 s each on 16 vCPUs (AMD EPYC).", "rev-vdW-DF2 single point of a partly opened cut, in VASP (9 atoms): 58 s on 16 vCPUs (AMD EPYC).", "optB88-vdW relaxation of the crystal, in VASP (3 atoms): 194 s on 16 vCPUs (AMD EPYC).", "optB88-vdW single point of the closed cell, in VASP (9 atoms): 54 s on 16 vCPUs (AMD EPYC).", "optB88-vdW single point of a slab, in VASP, 2 runs (9 atoms): 69 to 93 s each on 16 vCPUs (AMD EPYC).", "optB88-vdW single point of a partly opened cut, in VASP (9 atoms): 110 s on 16 vCPUs (Intel Xeon).", "a search of faces in a wider cell on the learned potential PET-MAD, 4 runs (18 to 36 atoms): 312 to 2,729 s each on 16 vCPUs (AMD EPYC, Intel Xeon).", "r²SCAN+rVV10 phonons and stiffness of the unstrained crystal, in VASP (24 atoms): 2,181 s on 32 vCPUs (AMD EPYC)."]}